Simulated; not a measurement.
{"series": "Sn clusters on monolayer 1T-SnS₂", "what_changes": "the number of atoms", "about": "These values are gathered from the members' own records, and the series may have further members that aren't given here. A pair of members is compared in the methods that have both. The methods disagree on it if two put it in opposite orders, each by more than any stated margin, and it's otherwise too close to tell if one is within that margin. Signs are counted likewise. A percentage is null where the mean size is within the margin. Agreement between methods doesn't show that they're right.", "quantities": [{"quantity": "heaped less flat, for the whole cluster (positive if flat is lower), in eV", "methods_and_checks": ["Slab DFT in our DFT code, on the lowest flat and heaped clusters that a search with learned potentials and DFT found. Each semilocal method relaxed those, and any hybrid's or VASP's values are single points. A positive binding is a gain. One that breaks or much stretches a bond of the slab counts as reacted, and is used only where no other was found, or where most clusters react. A cluster is heaped if an atom sits on top of others, or stands over 1.2 Å above one and clearly further from the slab, so an upright one counts. Any other is called flat, and can be tilted, puckered or even three-dimensional. Either may be a saddle. This method missed our own marks against measurements. In r²SCAN+rVV10, dimers' binding on metals had a median error of 47% (0.09 eV; always guessing the measured median gives 34%), too strong in 6 of 14, with the right sign in 10 of 11 changes over 0.1 eV. Lone atoms' binding, nearly all on metals, had a median error of 26% (0.53 eV; always guessing the measured median gives 15%), too strong in 21 of 26, with the right sign in 48 of 62 changes over 0.1 eV. Whether the flat cluster of six is the lower gave the observed wetting in 50 of 59 pairs, and wrongly said 'wets' in 9 and 'does not wet' in 0, while guessing that metals alone are wetted gets 50. No nitride, silica or passivated face was among these. The search can miss a form's lowest cluster, and the slab, its mesh or a sheet's cell can be too small. A search of twice the effort from another seed, on 25 random pairs whose surface mostly stays intact, ended over 0.1 eV lower for 8 of 129 structures and as much higher for 1 (by at most 1.2 eV, or 11% of that one's binding against free atoms). It found 6 forms that the first hadn't, and missed 3. With a denser mesh (and a metal one layer thicker) or a wider sheet, the binding per atom of 12 clusters of four against free atoms moved by at most 0.09 eV (2%). Heaped less flat moved by at most 0.11 eV (10% of its mean size), but for one case whose new search missed the lowest heap, by 2.0 eV."], "members": [{"member": "2 atoms", "note": "Its own record lists doubts.", "r²SCAN+rVV10": 1.15, "PBEsol": 1.45, "rev-vdW-DF2": 1.51, "HSE06+D3(BJ)": 1.26}, {"member": "3 atoms", "note": "Its own record lists doubts.", "r²SCAN+rVV10": 0.78, "PBEsol": 0.82, "rev-vdW-DF2": 0.98}, {"member": "4 atoms", "note": "Its own record lists doubts.", "r²SCAN+rVV10": 0.72, "PBEsol": 0.22, "rev-vdW-DF2": 0.41, "HSE06+D3(BJ)": 0.59}, {"member": "5 atoms", "note": "Its own record lists doubts.", "r²SCAN+rVV10": 0.08, "PBEsol": 0.13, "rev-vdW-DF2": 0.28}, {"member": "6 atoms", "note": "Its own record lists doubts.", "r²SCAN+rVV10": 0.07, "PBEsol": 0.04, "rev-vdW-DF2": 0.39, "HSE06+D3(BJ)": 0.54}], "agreement": {"margin": 0.05, "all methods": {"on_each_member's_sign": {"agree": 4, "disagree": 0, "too_close_to_tell": 1}, "on_each_pair's_order": {"agree": 8, "disagree": 1, "too_close_to_tell": 1}}, "PBEsol against r²SCAN+rVV10": {"on_each_member's_sign": {"agree": 4, "disagree": 0, "too_close_to_tell": 1}, "on_each_pair's_order": {"agree": 9, "disagree": 0, "too_close_to_tell": 1}, "mean_difference": -0.028, "mean_absolute_difference_as_percent_of_the_mean_size": 32.9, "mean_absolute_difference_in_changes_between_members_as_percent_of_their_mean_size": 58.7}, "rev-vdW-DF2 against r²SCAN+rVV10": {"on_each_member's_sign": {"agree": 5, "disagree": 0}, "on_each_pair's_order": {"agree": 8, "disagree": 0, "too_close_to_tell": 2}, "mean_difference": 0.154, "mean_absolute_difference_as_percent_of_the_mean_size": 49.6, "mean_absolute_difference_in_changes_between_members_as_percent_of_their_mean_size": 51.0}, "HSE06+D3(BJ) against r²SCAN+rVV10": {"on_each_member's_sign": {"agree": 3, "disagree": 0}, "on_each_pair's_order": {"agree": 2, "disagree": 0, "too_close_to_tell": 1}, "mean_difference": 0.15, "mean_absolute_difference_as_percent_of_the_mean_size": 36.6, "mean_absolute_difference_in_changes_between_members_as_percent_of_their_mean_size": 55.6}}}, {"quantity": "binding of the last atom, against a lone adatom, in eV", "methods_and_checks": ["Slab DFT in our DFT code, on the lowest flat and heaped clusters that a search with learned potentials and DFT found. Each semilocal method relaxed those, and any hybrid's or VASP's values are single points. A positive binding is a gain. One that breaks or much stretches a bond of the slab counts as reacted, and is used only where no other was found, or where most clusters react. A cluster is heaped if an atom sits on top of others, or stands over 1.2 Å above one and clearly further from the slab, so an upright one counts. Any other is called flat, and can be tilted, puckered or even three-dimensional. Either may be a saddle. This method missed our own marks against measurements. In r²SCAN+rVV10, dimers' binding on metals had a median error of 47% (0.09 eV; always guessing the measured median gives 34%), too strong in 6 of 14, with the right sign in 10 of 11 changes over 0.1 eV. Lone atoms' binding, nearly all on metals, had a median error of 26% (0.53 eV; always guessing the measured median gives 15%), too strong in 21 of 26, with the right sign in 48 of 62 changes over 0.1 eV. Whether the flat cluster of six is the lower gave the observed wetting in 50 of 59 pairs, and wrongly said 'wets' in 9 and 'does not wet' in 0, while guessing that metals alone are wetted gets 50. No nitride, silica or passivated face was among these. The search can miss a form's lowest cluster, and the slab, its mesh or a sheet's cell can be too small. A search of twice the effort from another seed, on 25 random pairs whose surface mostly stays intact, ended over 0.1 eV lower for 8 of 129 structures and as much higher for 1 (by at most 1.2 eV, or 11% of that one's binding against free atoms). It found 6 forms that the first hadn't, and missed 3. With a denser mesh (and a metal one layer thicker) or a wider sheet, the binding per atom of 12 clusters of four against free atoms moved by at most 0.09 eV (2%). Heaped less flat moved by at most 0.11 eV (10% of its mean size), but for one case whose new search missed the lowest heap, by 2.0 eV."], "members": [{"member": "2 atoms", "note": "Its own record lists doubts.", "r²SCAN+rVV10": 0.15, "PBEsol": -0.17, "rev-vdW-DF2": -0.21, "HSE06+D3(BJ)": 0.26}, {"member": "3 atoms", "note": "Its own record lists doubts.", "r²SCAN+rVV10": 0.68, "PBEsol": 0.2, "rev-vdW-DF2": 0.14}, {"member": "4 atoms", "note": "Its own record lists doubts.", "r²SCAN+rVV10": 0.94, "PBEsol": 0.36, "rev-vdW-DF2": 0.24}, {"member": "5 atoms", "note": "Its own record lists doubts.", "r²SCAN+rVV10": 0.24, "PBEsol": 0.07, "rev-vdW-DF2": -0.04}, {"member": "6 atoms", "note": "Its own record lists doubts.", "r²SCAN+rVV10": 0.92, "PBEsol": 0.39, "rev-vdW-DF2": 0.49}], "agreement": {"margin": 0.05, "all methods": {"on_each_member's_sign": {"agree": 3, "disagree": 1, "too_close_to_tell": 1}, "on_each_pair's_order": {"agree": 9, "disagree": 0, "too_close_to_tell": 1}}, "PBEsol against r²SCAN+rVV10": {"on_each_member's_sign": {"agree": 4, "disagree": 1}, "on_each_pair's_order": {"agree": 9, "disagree": 0, "too_close_to_tell": 1}, "mean_difference": -0.416, "mean_absolute_difference_as_percent_of_the_mean_size": 71.0, "mean_absolute_difference_in_changes_between_members_as_percent_of_their_mean_size": 45.6}, "rev-vdW-DF2 against r²SCAN+rVV10": {"on_each_member's_sign": {"agree": 3, "disagree": 1, "too_close_to_tell": 1}, "on_each_pair's_order": {"agree": 9, "disagree": 0, "too_close_to_tell": 1}, "mean_difference": -0.462, "mean_absolute_difference_as_percent_of_the_mean_size": 78.8, "mean_absolute_difference_in_changes_between_members_as_percent_of_their_mean_size": 45.1}}}]}